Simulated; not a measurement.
{"series": "Ordered monolayers: R = octadecyl; bare Nb(110); 3.72 molecules per nm²", "what_changes": "the head", "about": "These values are gathered from the members' own records, and the series may have further members that aren't given here. A pair of members is compared in the methods that have both. The methods disagree on it if two put it in opposite orders, each by more than any stated margin, and it's otherwise too close to tell if one is within that margin. Signs are counted likewise. A percentage is null where the mean size is within the margin. Agreement between methods doesn't show that they're right.", "quantities": [{"quantity": "the energy of the equation, per molecule, in eV", "methods_and_checks": ["Plane-wave PAW DFT in VASP 6.6.1, at 0 K with no vibrations. rev-vdW-DF2 relaxed the structures, and r²SCAN+rVV10, optB88-vdW and BEEF-vdW are single points on those. These calculations missed our marks against measured monolayers, as their changes of work function are off by 69 to 87%, mostly too negative, and their energies are unchecked. A second, harder search of 55 random layers found a packing over 0.1 eV lower for 3 of them, by up to 0.3 eV (16%). It moved their changes of work function, which depend strongly on the packing, by about 0.14 eV (12%) on average, and by up to 1.6 eV."], "members": [{"member": "R–COOH → RCOO* + ½ H₂", "note": "A carboxylate has bent over, and binds through its carbon too, with two single C–O bonds. Its dipole is unlike the upright form's.", "rev-vdW-DF2": -4.74, "r²SCAN+rVV10": -5.06, "optB88-vdW": -5.39, "BEEF-vdW": -3.89}, {"member": "R–NH₂ → RNH₂*", "rev-vdW-DF2": -2.45, "r²SCAN+rVV10": -2.55, "optB88-vdW": -3.08, "BEEF-vdW": -1.84}, {"member": "R–PO(OH)₂ → RPO₃H* + ½ H₂", "rev-vdW-DF2": -4.59, "r²SCAN+rVV10": -4.84, "optB88-vdW": -5.34, "BEEF-vdW": -3.9}, {"member": "R–SH → RS* + ½ H₂", "rev-vdW-DF2": -4.17, "r²SCAN+rVV10": -4.4, "optB88-vdW": -4.69, "BEEF-vdW": -3.7}], "agreement": {"margin": 0.1, "all methods": {"on_each_member's_sign": {"agree": 4, "disagree": 0}, "on_each_pair's_order": {"agree": 5, "disagree": 0, "too_close_to_tell": 1}}, "r²SCAN+rVV10 against rev-vdW-DF2": {"on_each_member's_sign": {"agree": 4, "disagree": 0}, "on_each_pair's_order": {"agree": 6, "disagree": 0}, "mean_difference": -0.225, "mean_absolute_difference_as_percent_of_the_mean_size": 5.6, "mean_absolute_difference_in_changes_between_members_as_percent_of_their_mean_size": 9.3}, "optB88-vdW against rev-vdW-DF2": {"on_each_member's_sign": {"agree": 4, "disagree": 0}, "on_each_pair's_order": {"agree": 5, "disagree": 0, "too_close_to_tell": 1}, "mean_difference": -0.637, "mean_absolute_difference_as_percent_of_the_mean_size": 16.0, "mean_absolute_difference_in_changes_between_members_as_percent_of_their_mean_size": 9.7}, "BEEF-vdW against rev-vdW-DF2": {"on_each_member's_sign": {"agree": 4, "disagree": 0}, "on_each_pair's_order": {"agree": 5, "disagree": 0, "too_close_to_tell": 1}, "mean_difference": 0.655, "mean_absolute_difference_as_percent_of_the_mean_size": 16.4, "mean_absolute_difference_in_changes_between_members_as_percent_of_their_mean_size": 16.7}}}, {"quantity": "the change of work function, in eV", "methods_and_checks": ["Plane-wave PAW DFT in VASP 6.6.1, at 0 K with no vibrations. rev-vdW-DF2 relaxed the structures, and r²SCAN+rVV10, optB88-vdW and BEEF-vdW are single points on those. These calculations missed our marks against measured monolayers, as their changes of work function are off by 69 to 87%, mostly too negative, and their energies are unchecked. A second, harder search of 55 random layers found a packing over 0.1 eV lower for 3 of them, by up to 0.3 eV (16%). It moved their changes of work function, which depend strongly on the packing, by about 0.14 eV (12%) on average, and by up to 1.6 eV."], "members": [{"member": "R–COOH → RCOO* + ½ H₂", "note": "A carboxylate has bent over, and binds through its carbon too, with two single C–O bonds. Its dipole is unlike the upright form's.", "rev-vdW-DF2": -1.03, "r²SCAN+rVV10": -1.17, "optB88-vdW": -0.97, "BEEF-vdW": -0.9}, {"member": "R–NH₂ → RNH₂*", "rev-vdW-DF2": -2.35, "r²SCAN+rVV10": -2.5, "optB88-vdW": -2.35, "BEEF-vdW": -2.32}, {"member": "R–PO(OH)₂ → RPO₃H* + ½ H₂", "rev-vdW-DF2": -2.0, "r²SCAN+rVV10": -2.16, "optB88-vdW": -1.98, "BEEF-vdW": -1.9}, {"member": "R–SH → RS* + ½ H₂", "rev-vdW-DF2": -1.89, "r²SCAN+rVV10": -2.03, "optB88-vdW": -1.87, "BEEF-vdW": -1.78}], "agreement": {"margin": 0.3, "all methods": {"on_each_member's_sign": {"agree": 4, "disagree": 0}, "on_each_pair's_order": {"agree": 5, "disagree": 0, "too_close_to_tell": 1}}, "r²SCAN+rVV10 against rev-vdW-DF2": {"on_each_member's_sign": {"agree": 4, "disagree": 0}, "on_each_pair's_order": {"agree": 5, "disagree": 0, "too_close_to_tell": 1}, "mean_difference": -0.147, "mean_absolute_difference_as_percent_of_the_mean_size": 8.1, "mean_absolute_difference_in_changes_between_members_as_percent_of_their_mean_size": 1.7}, "optB88-vdW against rev-vdW-DF2": {"on_each_member's_sign": {"agree": 4, "disagree": 0}, "on_each_pair's_order": {"agree": 5, "disagree": 0, "too_close_to_tell": 1}, "mean_difference": 0.025, "mean_absolute_difference_as_percent_of_the_mean_size": 1.4, "mean_absolute_difference_in_changes_between_members_as_percent_of_their_mean_size": 4.4}, "BEEF-vdW against rev-vdW-DF2": {"on_each_member's_sign": {"agree": 4, "disagree": 0}, "on_each_pair's_order": {"agree": 5, "disagree": 0, "too_close_to_tell": 1}, "mean_difference": 0.0925, "mean_absolute_difference_as_percent_of_the_mean_size": 5.1, "mean_absolute_difference_in_changes_between_members_as_percent_of_their_mean_size": 7.6}}}]}